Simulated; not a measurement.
{"subject": "Diffusion of Sb in place of Si, with one Si vacancy, along the (211) twin boundary of WSi2 (C11b)", "series": ["Vacancies, alone or with a guest, diffusing along the (211) twin boundary of WSi2 (C11b), in which the moving element changes", "Diffusion of Sb in place of Si, with one Si vacancy, along grain boundaries of WSi2 (C11b), in which the boundary changes"], "method": "Plane-wave PAW r²SCAN, at a cutoff of 330 eV, with no spin–orbit coupling, zero-point energy, tunnelling or entropy. The periodic cell has 162 sites and one defect, 8.4 Å from its images. Its size is fixed, as are the atoms at its second boundary, 12.9 Å away. The perfect crystal's cell has 81 sites, and meshes that are about as dense. The perfect crystal's lowest form was also relaxed in r²SCAN in a cell of 432 sites. That changes its lowest energy by -0.38 eV in r²SCAN, -0.32 eV in PBEsol and -0.31 eV in RPBE, and the segregation energies count from there. The perfect crystal's barriers are still the smaller cell's. A learned potential proposed the defect's forms and the hops between them, some of several atoms at once, within about 4.5 Å of the boundary. An optimiser of ours then relaxed on r²SCAN's forces the forms that might be lowest, and the forms and saddles of the lowest routes, aiming at 0.03 eV/Å, on 4 k-points and with a Gaussian smearing of 0.25 eV. Those runs had no spin. It passed by those of the host's hops that the potential, corrected by the case's DFT results, put about 0.3 eV or more under their route's top. Hops in which atoms pass from site to site in a ring round the cell, or that take an antisite about half its width from the rest of the defect, were left out. Each relaxed hop was traced from end to end, in steps that move no atom by more than about 1 Å, so a short one may have no points but its ends and its top. No frequencies were calculated. Each energy is a single point on 27 k-points, with a search for lower electronic states, extrapolated from a smearing of 0.15 eV. There the program solves a few k-points and interpolates to the rest, and the search's trials take a coarser mesh. The other methods are such single points on r²SCAN's deciding structures, on 27 k-points, scaled to their own volume of WSi2: PBEsol (330 eV, lengths × 0.9988) and RPBE (330 eV, lengths × 1.011). Lengths, charges and moments are r²SCAN's. A route is a chain of hops that carries Sb on without end, at least partly along the named direction, and its migration barrier is its highest point over that defect's lowest form. A guest and its vacancy or extra atom travel together, within about half the cell's width, so routes on which they part are left out. Of the host's atoms only Si was sent from site to site, so forms and routes with antisites weren't sought, though any that turned up count. They could raise or lower the barrier. Each migration barrier counts from the lowest state in its own cell, so where the boundary binds the mover it can have a higher one than the crystal and still carry more.", "known_errors": "In random cases without a gap, a second search, twice as hard and on another potential, changed the easiest direction's value by 0.03 eV on average (2% of the mean value), and by over 0.1 eV in 4 of 32, and the other direction's by 0.02 eV on average (1% of the mean value), and by over 0.1 eV in 3 of 32. In tests, mostly of metals' grain boundaries, a new search in a cell of about twice the area changed the easiest direction's value by 0.15 eV on average (8% of the mean value), and by over 0.1 eV in 7 of 12, and the other direction's by 0.13 eV on average (6% of the mean value), and by over 0.1 eV in 3 of 11. One ordered boundary or interface at 0 K isn't a real one, which is more disordered and has many routes. In MoSi2 and WSi2 a defect's energy can converge slowly with the cell's size. So a weak binding's sign may differ at a lower coverage. ", "lab_check": "Too few measurements could be compared to pass or fail our migration barriers in conducting compounds. The mean error of r²SCAN was 1.56 eV for 3 loosely measured activation energies of guests in films of TiN (205% of their size, with all of ours too high). Such measurements disagree widely, and a film may have open gaps between its grains.", "clean_boundary": {"method": "r²SCAN", "crystal": "C11b", "disorientation_deg": 42.16, "energy_J_m2": 1.596, "excess_volume_A": 0.22, "work_of_separation_J_m2": 3.33, "roomiest_hole_radius_A": 2.23, "roomiest_hole_radius_in_the_bulk_A": 1.74, "repeat_in_coincidence_cells": 1, "found_by": "A search of 1,173 trials on interatomic potentials, ranked by the learned PET-MAD, varied the grains' slide, the boundary's number of atoms and its repeat, at the crystal's composition. r²SCAN relaxed the lowest candidates, and this is the lowest of those that ended soundly, or the simplest that ties with it."}, "in_the_perfect_crystal": [{"defect": "Sb in place of Si, with one Si vacancy", "searched": {"PET-MAD": {"starts": 42, "forms": 11, "paths": 14}, "r²SCAN": {"forms": 3, "paths": 2}}, "forms": [{"form": "A", "Sb": {"neighbours_A": {"W": [2.65, 2.65, 2.65, 2.65, 2.78], "Si": [2.78, 2.78, 2.78, 2.78, 3.23, 3.23, 3.23, 3.23]}, "next_atom_beyond_those_A": 3.99, "Voronoi_volume_A3": 16.4, "from_the_nearest_Si_site_A": 0.17, "Bader_charge_e": -0.1}, "emptiest_Si_site_before_it_was_emptied": {"neighbours_A": {"Si": [2.58, 2.63, 2.63, 2.63, 2.63, 3.21, 3.21, 3.21, 3.21], "W": [2.61, 2.61, 2.61, 2.61, 2.61]}, "next_atom_beyond_those_A": 4.12, "Voronoi_volume_A3": 13.4}, "nearest_atom_to_that_site_now_A": 2.41, "Sb_to_that_A": 2.41, "over_the_lowest_form_eV": {"r²SCAN": 0.0}}, {"form": "B", "Sb": {"neighbours_A": {"W": [2.61, 2.62, 2.73, 2.73, 2.87], "Si": [2.66, 2.67, 2.76, 2.82, 3.02, 3.02, 3.37, 3.37]}, "next_atom_beyond_those_A": 4.0, "Voronoi_volume_A3": 16.2, "from_the_nearest_Si_site_A": 0.25, "Bader_charge_e": 0.01}, "emptiest_Si_site_before_it_was_emptied": {"neighbours_A": {"Si": [2.58, 2.63, 2.63, 2.63, 2.63, 3.21, 3.21, 3.21, 3.21], "W": [2.61, 2.61, 2.61, 2.61, 2.61]}, "next_atom_beyond_those_A": 4.12, "Voronoi_volume_A3": 13.4}, "nearest_atom_to_that_site_now_A": 2.38, "Sb_to_that_A": 2.38, "over_the_lowest_form_eV": {"r²SCAN": 0.13}}, {"form": "C", "Sb": {"neighbours_A": {"W": [2.65, 2.67, 2.67, 2.71, 2.71], "Si": [2.67, 2.68, 2.7, 2.74, 2.74, 3.23, 3.23, 3.34]}, "next_atom_beyond_those_A": 4.02, "Voronoi_volume_A3": 14.7, "from_the_nearest_Si_site_A": 0.07, "Bader_charge_e": -0.09}, "emptiest_Si_site_before_it_was_emptied": {"neighbours_A": {"Si": [2.58, 2.63, 2.63, 2.63, 2.63, 3.21, 3.21, 3.21, 3.21], "W": [2.61, 2.61, 2.61, 2.61, 2.61]}, "next_atom_beyond_those_A": 4.12, "Voronoi_volume_A3": 13.4}, "nearest_atom_to_that_site_now_A": 2.45, "Sb_to_that_A": 3.15, "over_the_lowest_form_eV": {"r²SCAN": 0.65}}], "main_hops": [{"hop": 1, "between_forms": ["B", "B"], "atoms_that_move_A": [["Sb", 2.14]], "Sb_at_the_top": {"neighbours_A": {"W": [2.47, 2.47], "Si": [2.71, 2.72, 2.72, 2.72]}, "next_atom_beyond_those_A": 3.22, "Voronoi_volume_A3": 17.8, "Bader_charge_e": 0.12}, "top_over_its_two_ends_eV": {"r²SCAN": [0.83, 0.83]}, "top_over_the_lowest_form_eV": {"r²SCAN": 0.96}}, {"hop": 2, "between_forms": ["B", "C"], "atoms_that_move_A": [["Si", 2.43]], "Si_at_the_top": {"neighbours_A": {"Si": [2.35, 2.45], "W": [2.38, 2.46, 2.67], "Sb": [2.81]}, "next_atom_beyond_those_A": 3.04, "Voronoi_volume_A3": 16.4, "Bader_charge_e": 0.02}, "top_over_its_two_ends_eV": {"r²SCAN": [0.93, 0.42]}, "top_over_the_lowest_form_eV": {"r²SCAN": 1.06}}], "lowest_route_in_any_direction": {"hops_in_a_repeat": 10, "repeat_A": 4.54, "highest_hop": 2, "migration_barrier_eV": {"r²SCAN": 1.06, "PBEsol": 1.06, "RPBE": 0.98}}}], "at_the_boundary": [{"defect": "Sb in place of Si, with one Si vacancy", "searched": {"PET-MAD": {"starts": 169, "forms": 137, "paths": 141}, "r²SCAN": {"forms": 10, "paths": 5, "further_tops_looked_at": 2}}, "forms": [{"form": "A", "Sb": {"height_A": 0.0, "neighbours_A": {"W": [2.68, 2.7, 2.83, 2.83, 3.2, 3.2], "Si": [2.82, 2.82, 2.87, 2.87, 3.02, 3.02]}, "next_atom_beyond_those_A": 3.43, "Voronoi_volume_A3": 17.5, "from_the_nearest_Si_site_A": 0.24, "Bader_charge_e": 0.06}, "emptiest_Si_site_before_it_was_emptied": {"height_A": 0.0, "neighbours_A": {"Si": [2.4, 2.4, 2.57, 2.78, 2.78], "W": [2.47, 2.48, 2.48, 2.5]}, "next_atom_beyond_those_A": 3.38, "Voronoi_volume_A3": 13.2}, "nearest_atom_to_that_site_now_A": 2.19, "Sb_to_that_A": 2.33, "over_the_lowest_form_eV": {"r²SCAN": 0.0}}, {"form": "B", "Sb": {"height_A": 0.29, "neighbours_A": {"W": [2.67, 2.7, 2.79, 2.91, 2.92], "Si": [2.7, 2.74, 2.84, 2.95, 3.06]}, "next_atom_beyond_those_A": 3.47, "Voronoi_volume_A3": 17.8, "from_the_nearest_Si_site_A": 0.35, "Bader_charge_e": -0.06}, "emptiest_Si_site_before_it_was_emptied": {"height_A": 1.21, "neighbours_A": {"Si": [2.43, 2.51, 2.62, 2.67, 2.73], "W": [2.48, 2.6, 2.61, 2.67]}, "next_atom_beyond_those_A": 3.06, "Voronoi_volume_A3": 13.9}, "nearest_atom_to_that_site_now_A": 2.34, "Sb_to_that_A": 2.45, "over_the_lowest_form_eV": {"r²SCAN": 0.25}}, {"form": "C", "Sb": {"height_A": 0.79, "neighbours_A": {"W": [2.67, 2.73, 2.76, 2.81], "Si": [2.79, 2.83, 2.85, 2.88]}, "next_atom_beyond_those_A": 3.25, "Voronoi_volume_A3": 18.7, "from_the_nearest_Si_site_A": 0.42, "Bader_charge_e": -0.04}, "emptiest_Si_site_before_it_was_emptied": {"height_A": 1.21, "neighbours_A": {"Si": [2.43, 2.51, 2.62, 2.67, 2.73], "W": [2.48, 2.6, 2.61, 2.67]}, "next_atom_beyond_those_A": 3.06, "Voronoi_volume_A3": 13.9}, "nearest_atom_to_that_site_now_A": 2.01, "Sb_to_that_A": 2.01, "over_the_lowest_form_eV": {"r²SCAN": 0.44}}, {"form": "D", "Sb": {"height_A": 1.02, "neighbours_A": {"Si": [2.46, 2.78, 2.8, 2.89], "W": [2.63, 2.63, 2.75, 2.83]}, "next_atom_beyond_those_A": 3.19, "Voronoi_volume_A3": 17.8, "from_the_nearest_Si_site_A": 0.34, "Bader_charge_e": -0.19}, "emptiest_Si_site_before_it_was_emptied": {"height_A": 0.0, "neighbours_A": {"Si": [2.57, 2.67, 2.67, 2.73, 2.73], "W": [2.63, 2.63, 2.7, 2.75]}, "next_atom_beyond_those_A": 3.18, "Voronoi_volume_A3": 15.3}, "nearest_atom_to_that_site_now_A": 2.4, "Sb_to_that_A": 2.42, "over_the_lowest_form_eV": {"r²SCAN": 0.82}}], "main_hops": [{"hop": 1, "between_forms": ["B", "D"], "atoms_that_move_A": [["Sb", 2.15]], "Sb_at_the_top": {"height_A": 0.65, "neighbours_A": {"Si": [2.43], "W": [2.5, 2.62, 2.66, 2.91]}, "next_atom_beyond_those_A": 3.23, "Voronoi_volume_A3": 19.4, "Bader_charge_e": -0.24}, "top_over_its_two_ends_eV": {"r²SCAN": [1.2, 0.62]}, "top_over_the_lowest_form_eV": {"r²SCAN": 1.44}}, {"hop": 2, "between_forms": ["one that isn't listed", "one that isn't listed"], "atoms_that_move_A": [["Si", 2.27]], "Si_at_the_top": {"height_A": 2.13, "neighbours_A": {"W": [2.37, 2.39, 2.46, 2.46]}, "next_atom_beyond_those_A": 2.93, "Voronoi_volume_A3": 17.1, "Bader_charge_e": -0.03}, "top_over_the_lowest_form_eV": {"r²SCAN": 2.22}}, {"hop": 3, "between_forms": ["C", "D"], "atoms_that_move_A": [["Si", 2.61]], "Si_at_the_top": {"height_A": 1.01, "neighbours_A": {"W": [2.35, 2.36, 2.54], "Sb": [2.42]}, "next_atom_beyond_those_A": 3.09, "Voronoi_volume_A3": 17.7, "Bader_charge_e": 0.12}, "top_over_its_two_ends_eV": {"r²SCAN": [1.81, 1.42]}, "top_over_the_lowest_form_eV": {"r²SCAN": 2.24}}], "lowest_route_along_[1-20]": {"hops_in_a_repeat": 9, "repeat_A": {"[1-20]": 2.15, "[21-5]": 3.97}, "highest_hop": 3, "migration_barrier_eV": {"r²SCAN": 2.24, "PBEsol": 2.4, "RPBE": 2.21}}, "lowest_route_along_[21-5]": {"hops_in_a_repeat": 9, "repeat_A": {"[1-20]": 2.15, "[21-5]": 3.97}, "highest_hop": 3, "migration_barrier_eV": {"r²SCAN": 2.24, "PBEsol": 2.4, "RPBE": 2.21}}}], "result": {"in the perfect crystal": {"migration_barrier_eV": {"r²SCAN": 1.06, "PBEsol": 1.06, "RPBE": 0.98}}, "along [1-20]": {"migration_barrier_eV": {"r²SCAN": 2.24, "PBEsol": 2.4, "RPBE": 2.21}}, "along [21-5]": {"migration_barrier_eV": {"r²SCAN": 2.24, "PBEsol": 2.4, "RPBE": 2.21}}, "segregation_energy_eV_negative_if_bound": {"r²SCAN": -1.47, "PBEsol": -1.55, "RPBE": -1.42}, "easiest_direction_less_the_perfect_crystal_eV": {"r²SCAN": 1.18, "PBEsol": 1.35, "RPBE": 1.23}, "agreement": "The methods agree on the sign. In r²SCAN, PBEsol and RPBE the migration barrier is higher along the boundary. They span 0.17 eV, or 13% of the largest.", "log10_rates": {"about": "The common logarithm of (kT/h) exp(−E/kT), per second, with that migration barrier as E. The prefactor is assumed, and entropies and correlation are left out, so it may be off by a few powers of ten. It's for a defect that is already there.", "at_100_C": {"easiest direction": {"r²SCAN": -17.4, "PBEsol": -19.5, "RPBE": -17.0, "spread": 2.5}, "perfect crystal": {"r²SCAN": -1.4, "PBEsol": -1.4, "RPBE": -0.3, "spread": 1.1}}, "at_400_C": {"easiest direction": {"r²SCAN": -3.6, "PBEsol": -4.8, "RPBE": -3.4, "spread": 1.4}, "perfect crystal": {"r²SCAN": 5.2, "PBEsol": 5.2, "RPBE": 5.8, "spread": 0.6}}}}, "structures": {"of": "Sb in place of Si, with one Si vacancy, at the boundary, relaxed in r²SCAN", "cell_A": [[9.3358, 3.9674, 0.0], [-2.8725, 7.9348, 0.0], [0.0, 0.0, 25.8618]], "boundary_at_z_A": 12.93, "symbols": "W W W W W W W W W Si Si Si Si Si Si Si Si Si Si Si Si Si Si Si Si Si Si W W W W W W W W W W W W W W W W W W W W W W W W W W W W W W W W W W W W W W W W W W W W W Si Si Si Si Si Si Si Si Si Si Si Si Si Si Si Si Si Si Si Si Si Si Si Si Si Si Si Si Si Si Si Si Si Si Si Si Si Si Si Si Si Si Si Si Si Si Si Si Si Si Si Si Si Si Si Si Si Si Si Si Si Si Si Si Si Si Si Si Si Si Si Si Si Si Si Si Si Si Si Si Si Si Si Si Si Si Si Si Sb", "lowest_form_A": [[5.83, -1.08, 0.0], [2.89, -0.89, 1.57], [2.89, -0.89, 24.29], [7.98, 2.88, 0.0], [5.04, 3.08, 1.57], [5.04, 3.08, 24.29], [10.14, 6.85, 0.0], [7.2, 7.05, 1.57], [7.2, 7.05, 24.29], [1.05, 0.14, 0.0], [3.85, -2.56, 0.0], [2.86, 1.69, 1.21], [5.04, 0.48, 1.99], [5.04, 0.48, 23.87], [2.86, 1.69, 24.65], [3.21, 4.11, 0.0], [6.0, 1.41, 0.0], [5.01, 5.66, 1.21], [7.2, 4.45, 1.99], [7.2, 4.45, 23.87], [5.01, 5.66, 24.65], [5.36, 8.08, 0.0], [8.16, 5.38, 0.0], [7.16, 9.62, 1.21], [9.35, 8.41, 1.99], [9.35, 8.41, 23.87], [7.16, 9.62, 24.65], [2.14, 3.31, 2.96], [4.31, -0.4, 4.34], [1.44, -0.13, 5.77], [5.75, 0.13, 7.16], [2.88, 0.39, 8.58], [5.05, -3.33, 9.96], [4.3, 0.88, 11.34], [1.35, 1.09, 12.93], [4.3, 0.87, 14.52], [5.05, -3.33, 15.9], [2.88, 0.39, 17.28], [5.75, 0.13, 18.7], [1.44, -0.13, 20.09], [4.31, -0.4, 21.52], [2.14, 3.31, 22.9], [4.3, 7.28, 2.96], [6.47, 3.57, 4.34], [3.6, 3.84, 5.77], [7.9, 4.1, 7.17], [5.03, 4.36, 8.59], [7.2, 0.66, 9.98], [6.46, 4.84, 11.38], [3.49, 4.98, 12.93], [6.46, 4.84, 14.48], [7.2, 0.66, 15.88], [5.03, 4.36, 17.27], [7.9, 4.1, 18.69], [3.6, 3.84, 20.09], [6.47, 3.57, 21.52], [4.3, 7.28, 22.9], [6.45, 11.25, 2.96], [8.62, 7.54, 4.35], [5.75, 7.8, 5.78], [10.05, 8.06, 7.16], [7.18, 8.33, 8.61], [9.36, 4.62, 9.98], [8.62, 8.82, 11.37], [5.73, 9.13, 12.93], [8.62, 8.82, 14.49], [9.36, 4.62, 15.89], [7.18, 8.33, 17.25], [10.06, 8.06, 18.7], [5.75, 7.8, 20.09], [8.62, 7.54, 21.52], [6.45, 11.25, 22.9], [5.06, -2.06, 2.45], [2.13, 0.74, 3.43], [4.32, 2.17, 3.87], [4.3, -2.95, 4.85], [1.45, 2.44, 5.28], [3.59, 1.27, 6.24], [3.6, -1.27, 6.71], [5.75, -2.44, 7.67], [2.88, 2.94, 8.1], [2.88, -2.18, 9.07], [5.08, -0.76, 9.52], [2.13, 2.06, 10.5], [2.15, -0.48, 10.93], [4.28, -1.74, 11.7], [3.34, 2.52, 12.93], [4.28, -1.74, 14.16], [2.15, -0.48, 14.94], [2.13, 2.06, 15.36], [5.08, -0.76, 16.34], [2.88, -2.18, 16.79], [2.88, 2.94, 17.76], [5.75, -2.44, 18.19], [3.6, -1.27, 19.16], [3.59, 1.27, 19.62], [1.45, 2.44, 20.59], [4.3, -2.95, 21.02], [4.32, 2.17, 22.0], [2.13, 0.74, 22.43], [5.06, -2.06, 23.41], [7.22, 1.9, 2.45], [4.29, 4.71, 3.43], [6.47, 6.14, 3.87], [6.46, 1.02, 4.85], [3.6, 6.41, 5.28], [5.74, 5.24, 6.25], [5.75, 2.7, 6.71], [7.9, 1.53, 7.68], [5.04, 6.92, 8.12], [5.03, 1.79, 9.07], [7.21, 3.25, 9.54], [4.32, 6.01, 10.56], [4.31, 3.49, 10.96], [6.49, 2.33, 11.7], [8.32, 3.82, 12.93], [6.5, 2.33, 14.16], [4.31, 3.49, 14.9], [4.32, 6.01, 15.3], [7.21, 3.25, 16.33], [5.03, 1.79, 16.79], [5.04, 6.92, 17.74], [7.9, 1.53, 18.18], [5.75, 2.7, 19.15], [5.74, 5.24, 19.61], [3.6, 6.41, 20.59], [6.46, 1.02, 21.01], [6.47, 6.14, 21.99], [4.29, 4.71, 22.43], [7.22, 1.9, 23.41], [9.37, 5.87, 2.45], [6.44, 8.68, 3.43], [8.62, 10.11, 3.87], [8.61, 4.99, 4.85], [5.76, 10.38, 5.28], [7.9, 9.2, 6.26], [7.9, 6.66, 6.72], [10.05, 5.49, 7.67], [7.19, 10.88, 8.11], [7.17, 5.77, 9.1], [9.36, 7.19, 9.53], [6.44, 9.98, 10.5], [6.39, 7.42, 11.15], [8.61, 6.24, 11.73], [10.48, 7.76, 12.93], [7.71, 10.51, 12.93], [8.61, 6.24, 14.14], [6.39, 7.41, 14.72], [6.44, 9.98, 15.37], [9.36, 7.19, 16.34], [7.17, 5.77, 16.76], [7.19, 10.88, 17.76], [10.05, 5.49, 18.19], [7.9, 6.66, 19.15], [7.9, 9.2, 19.61], [5.76, 10.38, 20.58], [8.61, 4.99, 21.01], [8.62, 10.11, 21.99], [6.44, 8.68, 22.43], [9.37, 5.87, 23.41], [6.34, -0.26, 12.93]], "top_of_the_easiest_route_A": [[5.83, -1.08, 0.0], [2.89, -0.89, 1.57], [2.89, -0.89, 24.29], [7.98, 2.88, 0.0], [5.04, 3.08, 1.57], [5.04, 3.08, 24.29], [10.14, 6.85, 0.0], [7.2, 7.05, 1.57], [7.2, 7.05, 24.29], [1.05, 0.14, 0.0], [3.85, -2.56, 0.0], [2.86, 1.69, 1.21], [5.04, 0.48, 1.99], [5.04, 0.48, 23.87], [2.86, 1.69, 24.65], [3.21, 4.11, 0.0], [6.0, 1.41, 0.0], [5.01, 5.66, 1.21], [7.2, 4.45, 1.99], [7.2, 4.45, 23.87], [5.01, 5.66, 24.65], [5.36, 8.08, 0.0], [8.16, 5.38, 0.0], [7.16, 9.62, 1.21], [9.35, 8.41, 1.99], [9.35, 8.41, 23.87], [7.16, 9.62, 24.65], [2.15, 3.32, 2.95], [4.32, -0.39, 4.33], [1.45, -0.12, 5.75], [5.76, 0.15, 7.12], [2.89, 0.41, 8.55], [5.07, -3.31, 9.87], [4.28, 0.96, 11.34], [1.34, 1.02, 12.94], [4.3, 0.94, 14.5], [5.06, -3.37, 16.02], [2.87, 0.37, 17.3], [5.74, 0.12, 18.71], [1.43, -0.14, 20.12], [4.31, -0.41, 21.53], [2.14, 3.31, 22.92], [4.3, 7.29, 2.94], [6.47, 3.58, 4.33], [3.61, 3.84, 5.75], [7.91, 4.11, 7.14], [5.05, 4.38, 8.57], [7.21, 0.66, 9.93], [6.51, 4.85, 11.36], [3.67, 5.05, 12.98], [6.46, 4.85, 14.53], [7.17, 0.63, 15.88], [5.03, 4.35, 17.31], [7.89, 4.08, 18.73], [3.59, 3.82, 20.12], [6.46, 3.56, 21.53], [4.3, 7.28, 22.92], [6.46, 11.25, 2.95], [8.62, 7.54, 4.33], [5.76, 7.81, 5.75], [10.06, 8.07, 7.14], [7.19, 8.34, 8.56], [9.35, 4.64, 9.95], [8.52, 8.86, 11.32], [5.65, 9.01, 12.95], [8.43, 8.78, 14.6], [9.34, 4.6, 15.92], [7.16, 8.31, 17.34], [10.04, 8.05, 18.73], [5.74, 7.79, 20.12], [8.61, 7.53, 21.54], [6.45, 11.24, 22.92], [5.07, -2.06, 2.44], [2.14, 0.75, 3.42], [4.32, 2.18, 3.86], [4.31, -2.94, 4.83], [1.45, 2.45, 5.26], [3.6, 1.28, 6.22], [3.6, -1.26, 6.69], [5.76, -2.43, 7.62], [2.89, 2.95, 8.07], [2.87, -2.16, 9.05], [5.09, -0.7, 9.42], [2.13, 2.1, 10.54], [2.07, -0.44, 10.92], [6.27, -0.21, 13.4], [3.17, 2.62, 12.93], [2.24, -0.54, 14.89], [2.09, 2.05, 15.35], [4.97, -0.8, 16.25], [2.84, -2.2, 16.82], [2.88, 2.91, 17.79], [5.74, -2.44, 18.24], [3.58, -1.28, 19.17], [3.58, 1.25, 19.64], [1.44, 2.43, 20.6], [4.3, -2.96, 21.03], [4.31, 2.17, 22.01], [2.13, 0.74, 22.44], [5.06, -2.07, 23.42], [7.22, 1.91, 2.44], [4.29, 4.72, 3.42], [6.48, 6.15, 3.86], [6.47, 1.03, 4.82], [3.61, 6.42, 5.25], [5.75, 5.24, 6.22], [5.76, 2.71, 6.69], [7.91, 1.54, 7.65], [5.05, 6.92, 8.07], [5.03, 1.82, 9.06], [7.22, 3.23, 9.51], [4.31, 6.03, 10.46], [4.32, 3.5, 10.98], [6.5, 2.23, 11.71], [8.31, 3.83, 12.96], [5.59, 6.52, 12.92], [6.5, 2.3, 14.16], [4.32, 3.45, 14.93], [4.26, 5.99, 15.41], [7.19, 3.21, 16.38], [5.0, 1.77, 16.8], [5.01, 6.9, 17.78], [7.88, 1.51, 18.23], [5.74, 2.68, 19.17], [5.73, 5.22, 19.64], [3.59, 6.4, 20.61], [6.45, 1.01, 21.02], [6.47, 6.13, 22.01], [4.28, 4.7, 22.44], [7.22, 1.9, 23.42], [9.38, 5.88, 2.44], [6.45, 8.68, 3.42], [8.63, 10.11, 3.86], [8.62, 4.99, 4.83], [5.76, 10.38, 5.26], [7.9, 9.21, 6.22], [7.92, 6.68, 6.69], [10.06, 5.51, 7.66], [7.2, 10.9, 8.08], [7.19, 5.78, 9.06], [9.38, 7.21, 9.52], [6.44, 10.0, 10.47], [6.46, 7.46, 10.92], [8.72, 6.31, 11.73], [10.66, 9.18, 13.94], [7.64, 10.48, 12.96], [8.69, 6.27, 14.15], [6.42, 7.4, 14.97], [6.41, 10.0, 15.42], [9.33, 7.16, 16.39], [7.18, 5.74, 16.82], [7.18, 10.87, 17.78], [10.05, 5.48, 18.22], [7.9, 6.65, 19.18], [7.89, 9.19, 19.65], [5.75, 10.36, 20.61], [8.61, 4.97, 21.03], [8.62, 10.1, 22.01], [6.44, 8.67, 22.44], [9.37, 5.87, 23.42], [4.39, -1.64, 11.79]]}, "run_times": ["search for forms and paths on the learned potential PET-MAD (161 atoms): 1,318 s on 16 vCPUs (Intel Xeon).", "r²SCAN relaxations of forms, paths and saddles in the DFT code, 16 runs (80 to 161 atoms): 90 to 1,546 s each on 8 vCPUs (AMD EPYC, AMD EPYC 9755, Intel Xeon).", "search for forms and paths on the learned potential PET-MAD, 8 runs (80 to 161 atoms): 3 to 820 s each on 8 vCPUs (AMD EPYC, Intel Xeon).", "r²SCAN single point, with a search for lower electronic states, in the DFT code, 9 runs (161 to 432 atoms): 26 to 51 s each on one H100.", "PBEsol stresses of the perfect crystal, for its lattice, in the DFT code (3 atoms): 22 s on 16 vCPUs (AMD EPYC).", "PBEsol single point, with a search for lower electronic states, in the DFT code, 5 runs (161 to 432 atoms): 18 to 29 s each on one H100.", "RPBE stresses of the perfect crystal, for its lattice, in the DFT code (3 atoms): 25 s on 16 vCPUs (AMD EPYC).", "RPBE single point, with a search for lower electronic states, in the DFT code, 6 runs (161 to 432 atoms): 17 to 31 s each on one H100.", "r²SCAN single point, with a search for lower electronic states, in the DFT code (162 atoms): 24 s on one H200.", "PBEsol single point, with a search for lower electronic states, in the DFT code (162 atoms): 15 s on one H200.", "r²SCAN single point, with a search for lower electronic states, in the DFT code, 7 runs (80 to 81 atoms): 165 to 381 s each on 8 vCPUs (AMD EPYC, Intel Xeon).", "PBEsol single point, with a search for lower electronic states, in the DFT code, 4 runs (80 to 81 atoms): 87 to 90 s each on 8 vCPUs (AMD EPYC).", "RPBE single point, with a search for lower electronic states, in the DFT code, 4 runs (80 to 81 atoms): 78 to 145 s each on 8 vCPUs (AMD EPYC, Intel Xeon).", "r²SCAN relaxation (80 atoms): 41 s on 8 vCPUs (AMD EPYC).", "r²SCAN relaxation (431 atoms): 15 s on one H100."]}